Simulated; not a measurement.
{"series": "Bi clusters on Si(100)-(2×1), with one H on each dimer atom", "what_changes": "the number of atoms", "about": "These values are gathered from the members' own records, and the series may have further members that aren't given here. A pair of members is compared in the methods that have both. The methods disagree on it if two put it in opposite orders, each by more than any stated margin, and it's otherwise too close to tell if one is within that margin. Signs are counted likewise. A percentage is null where the mean size is within the margin. Agreement between methods doesn't show that they're right.", "quantities": [{"quantity": "heaped less flat, for the whole cluster (positive if flat is lower), in eV", "methods_and_checks": ["Slab DFT in our DFT code, on the lowest flat and heaped clusters that a search with learned potentials and DFT found. Each semilocal method relaxed those, and any hybrid's or VASP's values are single points. A positive binding is a gain. One that breaks or much stretches a bond of the slab counts as reacted, and is used only where no other was found, or where most clusters react. A cluster is heaped if an atom sits on top of others, or stands over 1.2 Å above one and clearly further from the slab, so an upright one counts. Any other is called flat, and can be tilted, puckered or even three-dimensional. Either may be a saddle. This method missed our own marks against measurements. In r²SCAN+rVV10, dimers' binding on metals had a median error of 47% (0.09 eV; always guessing the measured median gives 34%), too strong in 6 of 14, with the right sign in 10 of 11 changes over 0.1 eV. Lone atoms' binding, nearly all on metals, had a median error of 26% (0.53 eV; always guessing the measured median gives 15%), too strong in 21 of 26, with the right sign in 48 of 62 changes over 0.1 eV. Whether the flat cluster of six is the lower gave the observed wetting in 50 of 59 pairs, and wrongly said 'wets' in 9 and 'does not wet' in 0, while guessing that metals alone are wetted gets 50. No nitride, silica or passivated face was among these. The search can miss a form's lowest cluster, and the slab, its mesh or a sheet's cell can be too small. A search of twice the effort from another seed, on 25 random pairs whose surface mostly stays intact, ended over 0.1 eV lower for 8 of 129 structures and as much higher for 1 (by at most 1.2 eV, or 11% of that one's binding against free atoms). It found 6 forms that the first hadn't, and missed 3. With a denser mesh (and a metal one layer thicker) or a wider sheet, the binding per atom of 12 clusters of four against free atoms moved by at most 0.09 eV (2%). Heaped less flat moved by at most 0.11 eV (10% of its mean size), but for one case whose new search missed the lowest heap, by 2.0 eV."], "members": [{"member": "2 atoms", "note": "Its own record lists doubts.", "r²SCAN+rVV10": -0.02, "PBEsol": -0.05, "rev-vdW-DF2": 0.0, "HSE06+D3(BJ)": -0.03}, {"member": "3 atoms", "note": "A reacted structure lies 0.6 eV lower in r²SCAN+rVV10. Its own record lists doubts.", "r²SCAN+rVV10": -0.09, "PBEsol": -0.07, "rev-vdW-DF2": -0.04}, {"member": "4 atoms", "note": "Its flat form's atoms differ in height by 1.3 Å, so that form isn't a level layer. Its own record lists doubts.", "r²SCAN+rVV10": -1.61, "rev-vdW-DF2": -1.74, "HSE06+D3(BJ)": -1.75}, {"member": "5 atoms", "note": "Its flat form's atoms differ in height by 2.1 Å, so that form isn't a level layer. Its own record lists doubts.", "r²SCAN+rVV10": -1.07, "PBEsol": -1.07, "rev-vdW-DF2": -0.96}, {"member": "6 atoms", "note": "Its flat form's atoms differ in height by 1.3 Å, so that form isn't a level layer. Its own record lists doubts.", "r²SCAN+rVV10": -1.96, "rev-vdW-DF2": -1.79, "HSE06+D3(BJ)": -2.24}], "agreement": {"margin": 0.05, "all methods": {"on_each_member's_sign": {"agree": 3, "disagree": 0, "too_close_to_tell": 2}, "on_each_pair's_order": {"agree": 8, "disagree": 0, "too_close_to_tell": 2}}, "rev-vdW-DF2 against r²SCAN+rVV10": {"on_each_member's_sign": {"agree": 3, "disagree": 0, "too_close_to_tell": 2}, "on_each_pair's_order": {"agree": 8, "disagree": 0, "too_close_to_tell": 2}, "mean_difference": 0.044, "mean_absolute_difference_as_percent_of_the_mean_size": 10.1, "mean_absolute_difference_in_changes_between_members_as_percent_of_their_mean_size": 12.8}, "PBEsol against r²SCAN+rVV10": {"on_each_member's_sign": {"agree": 2, "disagree": 0, "too_close_to_tell": 1}, "on_each_pair's_order": {"agree": 2, "disagree": 0, "too_close_to_tell": 1}, "mean_difference": -0.00333, "mean_absolute_difference_as_percent_of_the_mean_size": 4.2, "mean_absolute_difference_in_changes_between_members_as_percent_of_their_mean_size": 4.8}, "HSE06+D3(BJ) against r²SCAN+rVV10": {"on_each_member's_sign": {"agree": 2, "disagree": 0, "too_close_to_tell": 1}, "on_each_pair's_order": {"agree": 3, "disagree": 0}, "mean_difference": -0.143, "mean_absolute_difference_as_percent_of_the_mean_size": 12.0, "mean_absolute_difference_in_changes_between_members_as_percent_of_their_mean_size": 13.9}}}, {"quantity": "binding of the last atom, against a lone adatom, in eV", "methods_and_checks": ["Slab DFT in our DFT code, on the lowest flat and heaped clusters that a search with learned potentials and DFT found. Each semilocal method relaxed those, and any hybrid's or VASP's values are single points. A positive binding is a gain. One that breaks or much stretches a bond of the slab counts as reacted, and is used only where no other was found, or where most clusters react. A cluster is heaped if an atom sits on top of others, or stands over 1.2 Å above one and clearly further from the slab, so an upright one counts. Any other is called flat, and can be tilted, puckered or even three-dimensional. Either may be a saddle. This method missed our own marks against measurements. In r²SCAN+rVV10, dimers' binding on metals had a median error of 47% (0.09 eV; always guessing the measured median gives 34%), too strong in 6 of 14, with the right sign in 10 of 11 changes over 0.1 eV. Lone atoms' binding, nearly all on metals, had a median error of 26% (0.53 eV; always guessing the measured median gives 15%), too strong in 21 of 26, with the right sign in 48 of 62 changes over 0.1 eV. Whether the flat cluster of six is the lower gave the observed wetting in 50 of 59 pairs, and wrongly said 'wets' in 9 and 'does not wet' in 0, while guessing that metals alone are wetted gets 50. No nitride, silica or passivated face was among these. The search can miss a form's lowest cluster, and the slab, its mesh or a sheet's cell can be too small. A search of twice the effort from another seed, on 25 random pairs whose surface mostly stays intact, ended over 0.1 eV lower for 8 of 129 structures and as much higher for 1 (by at most 1.2 eV, or 11% of that one's binding against free atoms). It found 6 forms that the first hadn't, and missed 3. With a denser mesh (and a metal one layer thicker) or a wider sheet, the binding per atom of 12 clusters of four against free atoms moved by at most 0.09 eV (2%). Heaped less flat moved by at most 0.11 eV (10% of its mean size), but for one case whose new search missed the lowest heap, by 2.0 eV."], "members": [{"member": "2 atoms", "note": "Its own record lists doubts.", "r²SCAN+rVV10": 2.03, "PBEsol": 2.45, "rev-vdW-DF2": 2.65, "HSE06+D3(BJ)": 1.97}, {"member": "3 atoms", "note": "A reacted structure lies 0.6 eV lower in r²SCAN+rVV10. Its own record lists doubts.", "r²SCAN+rVV10": 2.08, "PBEsol": 2.2, "rev-vdW-DF2": 2.14}, {"member": "4 atoms", "note": "Its flat form's atoms differ in height by 1.3 Å, so that form isn't a level layer. Its own record lists doubts.", "r²SCAN+rVV10": 3.16, "PBEsol": 3.41, "rev-vdW-DF2": 3.43}, {"member": "5 atoms", "note": "Its flat form's atoms differ in height by 2.1 Å, so that form isn't a level layer. Its own record lists doubts.", "r²SCAN+rVV10": 1.3, "PBEsol": 1.42, "rev-vdW-DF2": 1.46}, {"member": "6 atoms", "note": "Its flat form's atoms differ in height by 1.3 Å, so that form isn't a level layer. Its own record lists doubts.", "r²SCAN+rVV10": 2.36, "PBEsol": 2.72, "rev-vdW-DF2": 2.66}], "agreement": {"margin": 0.05, "all methods": {"on_each_member's_sign": {"agree": 5, "disagree": 0}, "on_each_pair's_order": {"agree": 8, "disagree": 0, "too_close_to_tell": 2}}, "PBEsol against r²SCAN+rVV10": {"on_each_member's_sign": {"agree": 5, "disagree": 0}, "on_each_pair's_order": {"agree": 9, "disagree": 0, "too_close_to_tell": 1}, "mean_difference": 0.254, "mean_absolute_difference_as_percent_of_the_mean_size": 11.6, "mean_absolute_difference_in_changes_between_members_as_percent_of_their_mean_size": 20.7}, "rev-vdW-DF2 against r²SCAN+rVV10": {"on_each_member's_sign": {"agree": 5, "disagree": 0}, "on_each_pair's_order": {"agree": 8, "disagree": 0, "too_close_to_tell": 2}, "mean_difference": 0.282, "mean_absolute_difference_as_percent_of_the_mean_size": 12.9, "mean_absolute_difference_in_changes_between_members_as_percent_of_their_mean_size": 31.1}}}]}